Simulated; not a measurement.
{"formula": "Rb4As2O7", "space_group": "C2", "property": "relaxed structure and formation energy", "method": {"name": "r²SCAN", "program": "dft", "known_error": "On oxides and halides in our tests, it missed measured formation enthalpies by 0.07 eV per atom and volumes by 1% on average. Its competing phases and elements may have used any of our builds. Put on one zero, their energies agreed within 0.13 meV per atom in nine of ten, but about one magnetic run in fifty ended in another state."}, "notes": ["A learned potential took the relaxation's first steps, and DFT finished it. No distortion of lower symmetry was looked for, except any that an order of spins or orbitals brings, so the crystal may be unstable against one.", "The hull is built from a list of measured and predicted phases of these elements, in the same method. Most of those were relaxed by a learned potential and then loosely by DFT, which in a few left the potential's cell as it was.", "A label such as Rb1 counts that element's sites, in the structure's order.", "The formation energy is relative to bcc Rb, black As (not its usual form) and O₂ molecules.", "The gap in r²SCAN is typically 20 to 30% too narrow, by our tests."], "values": {"formation_energy_eV_per_atom": -1.809, "energy_above_hull_meV_per_atom": 0, "cohesive_energy_eV_per_atom": 4.01, "band_gap_eV": 4.31, "gap_is_direct": false, "least_direct_gap_eV": 4.33, "density_g_per_cm3": 4.05, "volume_Å3_per_atom": 19.05, "magnetic_order": "none", "dimensions_of_bonding": 3, "is_polar": true, "nearest_neighbours_Å": {"As–O": 1.67, "Rb–O": 2.73}, "neighbours": {"Rb1": "7 O at 2.81 to 3.16 Å", "Rb2": "6 O (2 at 2.73, 2 at 2.85 and 2 at 3.19 Å) [RbO₆ octahedron, uneven bonds, angles 81 to 107°]", "Rb3": "9 O at 2.92 to 3.42 Å [1 more O at 3.88 Å]", "As": "4 O (2 at 1.67, 1 at 1.68 and 1 at 1.80 Å) [AsO₄ tetrahedron, angles 99 to 115°]", "O1": "2 As at 1.80 Å (149° apart) and 3 Rb (1 at 2.81 and 2 at 3.20 Å)", "O2 and O3": "1 As at 1.67 to 1.68 Å and 5 Rb at 2.73 to 3.42 Å", "O4": "1 As at 1.67 Å and 4 Rb at 2.85 to 3.19 Å"}, "shortest_distances_of_other_pairs_Å": {"Rb–As": 3.44, "Rb–Rb": 3.52}, "lowest_mixture_of_other_formulas": [{"formula": "Rb5As3O10", "space_group": "P2_12_12_1", "share_of_atoms": 0.692, "formation_energy_eV_per_atom": -1.782, "structure_is_by_analogy": true}, {"formula": "Rb3AsO4", "space_group": "Pnma", "share_of_atoms": 0.308, "formation_energy_eV_per_atom": -1.857, "structure_is_by_analogy": true}], "energy_above_that_mixture_meV_per_atom": -4}, "structure": {"cell": {"a": 10.443, "b": 6.607, "c": 7.419, "beta": 104.62}, "sites": [["Rb", "2a", 0, 0, 0], ["Rb", "2b", 0, 0.9984, 0.5], ["Rb", "4c", 0.1773, 0.4818, 0.7086], ["As", "4c", 0.1293, 0.4981, 0.1993], ["O", "2a", 0, 0.4252, 0], ["O", "4c", 0.0747, 0.7028, 0.2897], ["O", "4c", 0.133, 0.2916, 0.3317], ["O", "4c", 0.2332, 0.041, 0.8699]], "relaxed_in": "r²SCAN", "before_relaxation": {"source": "a guess, made by putting other elements into another crystal's structure, and relaxing or resizing it with learned potentials", "space_group": "P1", "cell": {"a": 6.175, "b": 6.177, "c": 7.426, "alpha": 77.88, "beta": 77.65, "gamma": 64.57}, "sites": [["Rb", "1a", 0, 0, 0], ["Rb", "1a", 0.0011, 0.0012, 0.5], ["Rb", "1a", 0.3105, 0.338, 0.203], ["Rb", "1a", 0.6596, 0.6977, 0.7893], ["As", "1a", 0.3713, 0.3748, 0.697], ["As", "1a", 0.6301, 0.6313, 0.299], ["O", "1a", 0.1547, 0.5751, 0.8295], ["O", "1a", 0.2831, 0.1955, 0.6192], ["O", "1a", 0.4236, 0.8375, 0.1677], ["O", "1a", 0.4331, 0.5841, 0.5062], ["O", "1a", 0.6273, 0.2242, 0.7922], ["O", "1a", 0.7763, 0.3674, 0.2137], ["O", "1a", 0.8139, 0.7291, 0.36]]}}, "notes_on_the_results": {"notes": ["The crystal's relaxation began in space group P1 with 13 atoms in the primitive cell, and ended within 0.03 Å of the higher symmetry of space group C2.", "Through its 4 O, As shares a corner with 1 As (As–O–As 149°). That count leaves out Rb.", "Another structure of this formula, one built by analogy with a form of K₄V₂O₇, in space group P1, is level with the crystal, and has nearly the same volume.", "No moments survive from a start with parallel spins.", "The band gap is indirect, from the zone-boundary point k = (0, 0, 0.5) to Γ. The least direct gap lies at Γ. Here k is in the reciprocal axes of the conventional cell."]}, "run_times": {"relaxation_and_ground_state": ["The learned potential PET-MAD, first guess at the structure, which DFT may not use (13 atoms): 15 s on 4 vCPUs (AMD EPYC).", "r²SCAN single point (13 atoms, 48 k-points, spin-polarised): 9 s on 16 vCPUs (AMD EPYC).", "r²SCAN relaxation, 2 runs (13 atoms): 25 s (168 k-points, 2 steps) and 30 s (48 k-points, 9 steps) on 16 vCPUs (Intel Xeon).", "r²SCAN single point with band energies (13 atoms, 48 k-points, bands at 179 k-points): 27 s on 16 vCPUs (Intel Xeon).", "r²SCAN single point with band energies (13 atoms, 48 k-points, bands at 29 k-points): 31 s on 4 vCPUs (Intel Xeon).", "Together these used 27 vCPU-minutes."]}}